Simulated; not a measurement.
{"material": "P4/mmm CoPt(001) on I-42m Cu₂CdGeTe₄(001)", "family": "metals on semiconductors and insulators", "design": {"substrate": "Cu2CdGeTe4", "film": "CoPt", "fit": 1}, "method": "One abrupt interface between two stoichiometric slabs in vacuum, at 0 K, with the film strained to the substrate. Indices are on the axes of each space group's standard setting. Each crystal was relaxed beforehand in r²SCAN+rVV10 in VASP. The learned potential PET-MAD ranked its faces and endings, and with D3 chose the arrangement, and but for magnetic metals and some other magnets set the film's thinning and inner displacements and each slab's far face, which DFT holds as they are. r²SCAN+rVV10 in our DFT code (PAW, 480 eV, dipole correction) relaxed up to 6 Å on each side of the interface, and the same atoms of each slab alone, for up to three pairs of endings. The values are those of the pair with the highest work of separation less the cost of its two cuts, which is the potential's less what the bare slabs gain in DFT. Band edges are those of the unstrained bulk crystals in HSE06, plus any spin–orbit shift from r²SCAN in VASP, lined up by the atoms' potentials in each slab's middle, and followed to the interface along any field there.", "check_against_measurements": {"summary": "The barriers were compared with published measurements on 249 pairs, whatever face was measured and with a pair's two barriers related by its measured gap, and were 0.45 eV off for electrons and 0.53 for holes (root mean square), with the largest misses on wide gaps. Their differences between two substrates under one metal beat predicting none, though for electrons only narrowly without the gaps of over 5 eV, but those between two metals on one substrate didn't: they were 0.44 eV off against 0.38, though 70% of those measured at 0.2 eV or more had the right sign. The works were compared with those of 62 pairs, mostly from liquid drops on ceramics or glass and then raised by 28% (the median by which the solid metals' calculated surface energies exceed their liquids' measured surface tensions), and were 0.76 J/m² too high on average, most of all on nitrides, SiC and diamond, and their differences were worse than predicting none (1.04 against 0.54 J/m²). The dipole is unchecked. Where two metals' barriers were calculated to differ by 0.65 eV or more, the measured difference was typically a third of that, so a ranking of metals is the calculation's, and may not hold in real contacts. The 25 electron barriers that were calculated at 0.6 eV or less, with 1.5 eV or more for holes, were 0.5 eV too low on average. About a fifth of the library was added after this comparison: most of its magnets, ordered alloys and semimetals, every crystal of over 24 atoms, and those with Pr, Nd or a noble gas. Eleven electron barriers with those metals, seven of them Cr's, were then 0.77 eV off, or 0.43 without Cr on BN, which was 2.2 eV too low. Three more were stopped unfinished.", "properties": {"electron barrier": {"bar": "missed, with an error in a change of substrate of 0.63 eV, against a bar of 0.40 and 1.31 for predicting no change", "least_change_taken_as_resolved": "0.65 eV"}, "hole barrier": {"bar": "missed, with an error in a change of substrate of 0.80 eV, against a bar of 0.40 and 1.71 for predicting no change", "least_change_taken_as_resolved": "0.8 eV"}}, "failed": {"a barrier's change between two metals on one substrate": "an error of 0.44 eV, against a bar of 0.40 and 0.38 for predicting no change", "work of separation": "an error in a change of 1.04 J/m², against a bar of 0.45 and 0.54 for predicting no change"}}, "warnings": ["Spin–orbit coupling may close or invert Cu₂CdGeTe₄'s gap, which these edges don't allow for, so they may be out by a few tenths of an eV.", "Nothing tests how far the two crystals would react in time, or whether this interface could be grown. Other faces, endings or oxygen contents can give very different values."], "caution": "Some of these results are doubtful; see the notes after them.", "substrate": {"formula": "Cu2CdGeTe4", "space_group": "I-42m", "lattice_lengths_A": [6.153, 6.153, 11.938], "face": "(001)", "cells_in_the_ending": 1, "outer_planes_before_relaxing": "Cu, Te₂ at 1.3 Å, CdGe at 3.0 Å (the cut goes through a plane of Cu₂, and leaves it partly filled, with Cu)", "on_the_relaxed_bare_face": "each element's outermost atom lies at a depth of 0.0 Å for Cu, 0.1 Å for Te, 1.6 Å for Cd and 1.8 Å for Ge", "hse06_gap_eV": 0.53, "r2scan_rvv10_gap_without_spin_orbit_coupling_eV": 0.16, "spin_orbit_coupling_included": true, "bare_ionisation_energy_eV": 4.84, "bare_electron_affinity_eV": 4.32}, "film": {"formula": "CoPt", "space_group": "P4/mmm", "lattice_lengths_A": [2.672, 2.672, 3.711], "face": "(001)", "cells_in_the_ending": 1, "outer_planes_before_relaxing": "Co, Pt at 1.9 Å", "on_the_relaxed_bare_face": "each element's outermost atom lies at a depth of 0.0 Å for Co and 1.8 Å for Pt", "note": "The lattice lengths are the unstrained crystal's, and the bare levels the strained film's.", "bare_work_function_eV": 4.39}, "fit": "5 cells of CoPt(001) on 1 of Cu₂CdGeTe₄(001), with [2-10] along [100], in 37.9 Å² and 72 atoms; the film is strained by +3.0% and +3.0% in the plane and −3.3% along its normal", "values": {"electron_barrier_eV": -0.04, "hole_barrier_eV": 0.56, "work_of_separation_J_per_m2": 2.09, "shortest_distance_across_A": 2.33, "interface_dipole_eV": 0.11}, "standard_errors": {"electron_barrier_eV": 0.2, "hole_barrier_eV": 0.2, "interface_dipole_eV": 0.2}, "definitions": {"electron_barrier_eV": "The substrate's conduction edge less the Fermi level.", "hole_barrier_eV": "The Fermi level less the substrate's valence edge.", "work_of_separation_J_per_m2": "The energy to part the interface into two relaxed slabs, with the film still strained.", "shortest_distance_across_A": "The shortest distance between an atom of the substrate and one of the film.", "interface_dipole_eV": "How far joining raises the film's levels against the substrate's, from where a common vacuum level puts them.", "standard_errors": "Rough allowances for tied endings, a field in a slab, charge in r²SCAN's bands or a semimetal's gap on the k-mesh. They aren't statistical, and leave out the method's own error."}, "search": ["the learned potential PET-MAD, with D3's dispersion, relaxed 32 placings of 2 pairs of endings, and has a work of separation of 3.24 J/m² for this one", "Cu₂CdGeTe₄ ends, before relaxing and in one cell of its face, in Cu, Te₂ at 1.3 Å, CdGe at 3.0 Å (the cut goes through a plane of Cu₂, and leaves it partly filled, with Cu)", "CoPt ends, before relaxing and in one cell of its face, in Co, Pt at 1.9 Å", "the potential has no spin, and was given Ni in place of Co", "in the search, ferromagnetic CoPt kept its bulk's structure throughout"], "other_endings": ["in the same DFT with CoPt ending in Pt, Co at 1.9 Å, which ranks 0.18 J/m² behind: electron barrier 0.33 eV, hole barrier 0.19 eV, dipole +0.62 eV and work of separation 1.80 J/m², with a bare work function of 5.27 eV for CoPt and Pt–Te nearest across (its joined cell's furthest atom, of Te, moved 2.09 Å; less sure, for charge in r²SCAN's own bands, a rearranged joined cell and a rearranged bare slab)"], "bonding": "shortest distance across 2.33 Å (Co–Ge, the film's atom first); contacts within 1.17 times their covalent radii and 0.7 Å of both atoms' shortest: Co–Ge 10.6 per nm² at 2.33–2.63 Å, Co–Te 21.1 per nm² at 2.42–2.87 Å, Co–Cu 10.6 per nm² at 2.52–2.71 Å", "structure": {"cell_A": [[6.153, 0.0, 0.0], [0.0, 6.153, 0.0], [0.0, 0.0, 48.0]], "symbols": "Cu Te Te Cd Ge Te Te Cu Cu Te Te Cd Ge Te Te Cu Cu Te Te Cd Ge Te Te Cu Cu Te Te Cd Ge Te Te Cu Pt Co Pt Co Pt Co Pt Co Pt Co Pt Co Pt Co Pt Co Pt Co Pt Co Pt Co Pt Co Pt Co Pt Co Pt Co Pt Co Pt Co Pt Co Pt Co Pt Co", "substrate_atoms": 32, "positions_from_the_learned_potential_A": [[3.08, 0.03, 6.64], [1.26, 4.59, 6.68], [4.93, 1.58, 6.68], [3.07, 3.07, 8.25], [6.15, 6.15, 8.37], [4.67, 4.69, 9.98], [1.47, 1.46, 9.98], [0.0, 3.08, 11.31], [3.08, 0.0, 11.31], [4.53, 1.63, 12.65], [1.63, 4.53, 12.65], [0.0, 0.0, 14.3], [3.08, 3.08, 14.3], [1.63, 1.63, 15.94], [4.53, 4.53, 15.94], [3.08, 0.0, 17.28], [0.0, 3.08, 17.28], [1.45, 4.7, 18.62], [4.7, 1.45, 18.62], [3.08, 3.08, 20.27], [0.0, 0.0, 20.27], [4.7, 4.7, 21.91], [1.45, 1.45, 21.91], [0.0, 3.08, 23.25], [3.08, 0.0, 23.25], [4.42, 1.89, 24.79], [1.96, 4.15, 24.6], [6.1, 5.97, 24.3], [1.81, 3.78, 27.45], [0.87, 0.49, 27.18], [4.32, 5.17, 27.21], [5.47, 2.7, 27.16], [4.35, 5.18, 41.36], [4.97, 0.87, 39.57], [4.35, 5.18, 37.77], [4.97, 0.87, 35.98], [4.35, 5.18, 34.18], [4.97, 0.87, 32.39], [4.35, 5.18, 30.59], [4.97, 0.87, 28.8], [5.58, 2.72, 41.36], [0.04, 4.57, 39.57], [5.58, 2.72, 37.77], [0.04, 4.57, 35.98], [5.58, 2.72, 34.18], [0.04, 4.57, 32.39], [5.58, 2.72, 30.59], [0.04, 4.57, 28.8], [1.89, 3.95, 41.36], [2.51, 5.8, 39.57], [1.89, 3.95, 37.77], [2.51, 5.8, 35.98], [1.89, 3.95, 34.18], [2.51, 5.8, 32.39], [1.89, 3.95, 30.59], [2.51, 5.8, 28.8], [3.12, 1.49, 41.36], [3.74, 3.33, 39.57], [3.12, 1.49, 37.77], [3.74, 3.33, 35.98], [3.12, 1.49, 34.18], [3.74, 3.33, 32.39], [3.12, 1.49, 30.59], [3.74, 3.33, 28.8], [0.66, 0.26, 41.36], [1.27, 2.1, 39.57], [0.66, 0.26, 37.77], [1.27, 2.1, 35.98], [0.66, 0.26, 34.18], [1.27, 2.1, 32.39], [0.66, 0.26, 30.59], [1.27, 2.1, 28.8]], "relaxed_positions_A": [[3.08, 0.03, 6.64], [1.26, 4.59, 6.68], [4.93, 1.58, 6.68], [3.07, 3.07, 8.25], [6.15, 6.15, 8.37], [4.67, 4.69, 9.98], [1.47, 1.46, 9.98], [0.0, 3.08, 11.31], [3.08, 0.0, 11.31], [4.53, 1.63, 12.65], [1.63, 4.53, 12.65], [0.0, 0.0, 14.3], [3.08, 3.08, 14.3], [1.63, 1.63, 15.94], [4.53, 4.53, 15.94], [3.08, 0.0, 17.28], [0.0, 3.08, 17.28], [1.45, 4.7, 18.62], [4.7, 1.45, 18.62], [3.08, 3.08, 20.27], [0.0, 0.0, 20.27], [4.7, 4.7, 21.91], [1.45, 1.45, 21.91], [0.0, 3.08, 23.25], [3.08, 0.0, 23.25], [4.42, 1.88, 24.74], [1.96, 4.13, 24.54], [6.08, 5.93, 24.34], [1.78, 3.75, 27.35], [1.0, 0.61, 27.11], [4.34, 5.09, 27.11], [5.46, 2.68, 27.18], [4.35, 5.18, 41.4], [4.97, 0.88, 39.61], [4.35, 5.18, 37.81], [4.97, 0.88, 36.02], [4.35, 5.18, 34.22], [4.98, 0.89, 32.43], [4.36, 5.17, 30.64], [5.0, 0.84, 28.85], [5.58, 2.72, 41.4], [0.04, 4.57, 39.61], [5.58, 2.72, 37.81], [0.04, 4.57, 36.02], [5.58, 2.72, 34.22], [0.03, 4.58, 32.43], [5.56, 2.72, 30.61], [0.08, 4.63, 28.8], [1.89, 3.95, 41.4], [2.51, 5.8, 39.61], [1.89, 3.95, 37.81], [2.51, 5.8, 36.02], [1.89, 3.95, 34.22], [2.53, 5.79, 32.44], [1.88, 3.97, 30.65], [2.53, 5.76, 28.86], [3.12, 1.49, 41.4], [3.74, 3.34, 39.61], [3.12, 1.49, 37.81], [3.74, 3.34, 36.02], [3.12, 1.49, 34.22], [3.72, 3.32, 32.43], [3.13, 1.48, 30.61], [3.68, 3.3, 28.86], [0.66, 0.26, 41.4], [1.28, 2.11, 39.61], [0.66, 0.26, 37.81], [1.28, 2.11, 36.02], [0.66, 0.26, 34.22], [1.27, 2.11, 32.42], [0.66, 0.26, 30.66], [1.27, 2.15, 28.96]], "largest_force_eV_per_A": 0.07}, "notes_on_the_results": {"known_limit": "Against measurements of liquid metals on crystals with a gap, this method's works of separation did worse than predicting no change. They are those of ideal, clean faces, and can be many times the measured ones, above all on diamond, SiC and nitrides. Our DFT code often warns that a k-mesh, which is shifted off Γ, lacks the crystal's symmetry. For 107 bulk crystals with that warning, the HSE06 gaps were within 0.1 eV of VASP's. Its effect on the slabs is untested. ", "warnings": ["Cu₂CdGeTe₄'s bare levels, and so the dipole, are those of its partly filled plane, and may be far from a real surface's. So may the line-up, where the crystals hardly bond.", "The Fermi level has reached r²SCAN's own conduction band, whose carriers hold it back, so the barriers are less sure. The edges are read just behind the relaxed atoms.", "A negative barrier's size isn't reliable, since the edges were corrected after the charge had settled, and the k-mesh misses the band's extremum. It means that there is little or no barrier, and that the other is about the gap.", "The joined cell has rearranged, moving an atom of Cu in Cu₂CdGeTe₄ by 2.2 Å, and another search could end elsewhere.", "Alone, the slab of Cu₂CdGeTe₄ has rearranged, moving an atom of Cu by 1.3 Å. Its bare levels are that slab's, and the work is measured against it."]}, "run_times": ["structure search with the learned potential PET-MAD and D3 (72 atoms): 215 s on 16 vCPUs (AMD EPYC).", "r²SCAN+rVV10 potentials and edges of a bulk crystal in our DFT code (8 atoms): 7 s on 16 vCPUs (AMD EPYC).", "HSE06 band edges of a bulk crystal in our DFT code (8 atoms): 37 s on 16 vCPUs (AMD EPYC).", "r²SCAN+rVV10 relaxation of a slab in our DFT code, 6 runs (32 to 72 atoms): 49 to 3,894 s each on 16 vCPUs (AMD EPYC, Intel Xeon).", "r²SCAN+rVV10 single point of a slab in our DFT code, 2 runs (72 atoms): 825 to 1,034 s each on 60 vCPUs (AMD EPYC, Intel Xeon).", "r²SCAN+rVV10 single point of a slab in our DFT code, 3 runs (32 to 40 atoms): 21 to 112 s each on 16 vCPUs (AMD EPYC)."]}